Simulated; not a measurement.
{"material": "I-42d AgInSe₂(103) on P6₃/mmc MoS₂(0001)", "family": "junctions of semiconductors and insulators", "design": {"substrate": "MoS2", "film": "AgInSe2", "fit": 1}, "method": "One abrupt interface between two stoichiometric slabs in vacuum, at 0 K, with the film strained to the substrate. Indices are on the axes of each space group's standard setting. Each crystal was relaxed beforehand in r²SCAN+rVV10 in VASP. The learned potential PET-MAD ranked its faces and endings, and with D3 chose the arrangement, and but for magnetic metals and some other magnets set the film's thinning and inner displacements and each slab's far face, which DFT holds as they are. r²SCAN+rVV10 in our DFT code (PAW, 480 eV, dipole correction) relaxed up to 6 Å on each side of the interface, and the same atoms of each slab alone, for up to three pairs of endings. The values are those of the pair with the highest work of separation less the cost of its two cuts, which is the potential's less what the bare slabs gain in DFT. Band edges are those of the unstrained bulk crystals in HSE06, plus any spin–orbit shift from r²SCAN in VASP, lined up by the atoms' potentials in each slab's middle, and followed to the interface along any field there.", "check_against_measurements": {"summary": "The valence offsets were compared with published measurements on 103 pairs, whatever face was measured, and the conduction offsets on 40, many of them derived from measured gaps. They were 0.91 and 0.93 eV off (root mean square). Half of the valence offsets were within 0.38 eV, but 19 missed by over 1 eV, and the worst by 3.9 eV. Sorted afterwards, those with a face that is said to be made neutral by a partly filled plane, or with a warning of a field, did no better than predicting no change, and those with a gap of over 6 eV were about 1.2 eV off. The work and the dipole are unchecked. About a fifth of the library was added after this comparison: most of its magnets, ordered alloys and semimetals, every crystal of over 24 atoms, and those with Pr, Nd or a noble gas.", "properties": {"valence offset": {"bar": "missed, with a mean error in a change of 0.92 eV, against a bar of 0.35 and 1.76 for predicting no change", "least_change_taken_as_resolved": "0.95 eV"}, "conduction offset": {"bar": "missed, with a mean error in a change of 0.70 eV, against a bar of 0.35 and 1.42 for predicting no change", "least_change_taken_as_resolved": "0.95 eV"}}}, "known_limit": "Our DFT code often warns that a k-mesh, which is shifted off Γ, lacks the crystal's symmetry. For 107 bulk crystals with that warning, the HSE06 gaps were within 0.1 eV of VASP's. Its effect on the slabs is untested.", "warnings": ["Nothing tests how far the two crystals would react in time, or whether this interface could be grown. Other faces, endings or oxygen contents can give very different values."], "substrate": {"formula": "MoS2", "space_group": "P6_3/mmc", "lattice_lengths_A": [3.175, 3.175, 12.402], "face": "(0001)", "cells_in_the_ending": 1, "outer_planes_before_relaxing": "S, Mo at 1.6 Å", "on_the_relaxed_bare_face": "each element's outermost atom lies at a depth of 0.0 Å for S and 1.6 Å for Mo", "hse06_gap_eV": 1.45, "r2scan_rvv10_gap_without_spin_orbit_coupling_eV": 1.01, "spin_orbit_coupling_included": true, "bare_ionisation_energy_eV": 5.73, "bare_electron_affinity_eV": 4.29}, "film": {"formula": "AgInSe2", "space_group": "I-42d", "lattice_lengths_A": [6.128, 6.128, 11.779], "face": "(103)", "cells_in_the_ending": 1, "outer_planes_before_relaxing": "Ag, Se at 0.4 Å, Ag at 0.8 Å, Se at 1.2 Å", "on_the_relaxed_bare_face": "each element's outermost atom lies at a depth of 0.0 Å for Se, 0.9 Å for Ag and 1.8 Å for In", "note": "The lattice lengths are the unstrained crystal's, and the bare levels the strained film's.", "hse06_gap_eV": 0.88, "r2scan_rvv10_gap_without_spin_orbit_coupling_eV": 0.36, "spin_orbit_coupling_included": true, "bare_ionisation_energy_eV": 5.98, "bare_electron_affinity_eV": 5.1}, "fit": "1 cell of AgInSe₂(103) on 8 of MoS₂(0001), with [010] along [11-20], in 69.8 Å² and 152 atoms; the film is strained by +3.6% and +0.7% in the plane and −2.8% along its normal", "values": {"valence_offset_eV": -0.26, "conduction_offset_eV": -0.82, "work_of_separation_J_per_m2": 0.23, "shortest_distance_across_A": 3.13, "interface_dipole_eV": -0.01, "alignment": "staggered (type II), with the lower conduction edge in AgInSe₂ and the higher valence edge in MoS₂"}, "standard_errors": {}, "definitions": {"valence_offset_eV": "The film's valence edge less the substrate's.", "conduction_offset_eV": "The film's conduction edge less the substrate's.", "work_of_separation_J_per_m2": "The energy to part the interface into two relaxed slabs, with the film still strained.", "shortest_distance_across_A": "The shortest distance between an atom of the substrate and one of the film.", "interface_dipole_eV": "How far joining raises the film's levels against the substrate's, from where a common vacuum level puts them."}, "search": ["the learned potential PET-MAD, with D3's dispersion, relaxed 32 placings of 2 pairs of endings, and has a work of separation of 0.25 J/m² for this one", "MoS₂ ends, before relaxing and in one cell of its face, in S, Mo at 1.6 Å", "AgInSe₂ ends, before relaxing and in one cell of its face, in Ag, Se at 0.4 Å, Ag at 0.8 Å, Se at 1.2 Å"], "other_endings": ["in the same DFT with AgInSe₂ ending in Se, In at 0.4 Å, Se at 0.8 Å, In at 1.3 Å, which ranks 0.02 J/m² behind: valence offset −0.42 eV, conduction offset −0.98 eV, dipole +0.24 eV and work of separation 0.21 J/m², with a bare ionisation energy of 6.39 eV for AgInSe₂ and Se–S nearest across (its joined cell's furthest atom, of In, moved 0.74 Å; less sure, for charge in r²SCAN's own bands)"], "bonding": "shortest distance across 3.13 Å (Se–S, the film's atom first); contacts within 1.17 times their covalent radii and 0.7 Å of both atoms' shortest: none", "structure": {"cell_A": [[-6.35, 0.0, 0.0], [3.175, -10.998, 0.0], [0.0, 0.0, 60.48]], "symbols": "S Mo S S Mo S S Mo S S Mo S S Mo S S Mo S S Mo S S Mo S S Mo S S Mo S S Mo S S Mo S S Mo S S Mo S S Mo S S Mo S S Mo S S Mo S S Mo S S Mo S S Mo S S Mo S S Mo S S Mo S S Mo S S Mo S S Mo S S Mo S S Mo S S Mo S S Mo S S Mo S Se In Se In Se Ag Se Ag Se In Se In Se Ag Se Ag Se In Se In Se Ag Se Ag Se In Se In Se Ag Se Ag Se In Se In Se Ag Se Ag Se In Se In Se Ag Se Ag Se In Se In Se Ag Se Ag", "substrate_atoms": 96, "positions_from_the_learned_potential_A": [[-0.0, -7.33, 6.89], [-1.59, -6.42, 8.44], [-0.0, -7.33, 10.0], [-1.59, -6.42, 13.05], [0.0, -7.33, 14.6], [-1.59, -6.42, 16.16], [0.0, -7.33, 19.25], [-1.59, -6.42, 20.8], [0.0, -7.33, 22.36], [-1.58, -6.43, 25.41], [-0.0, -7.34, 26.98], [-1.59, -6.42, 28.53], [-1.59, -4.58, 6.89], [-3.18, -3.67, 8.44], [-1.59, -4.58, 10.0], [-3.17, -3.67, 13.05], [-1.59, -4.58, 14.6], [-3.17, -3.67, 16.16], [-1.59, -4.58, 19.25], [-3.17, -3.67, 20.8], [-1.59, -4.58, 22.36], [-3.17, -3.69, 25.39], [-1.59, -4.59, 26.96], [-3.18, -3.66, 28.51], [-3.18, -1.83, 6.89], [-4.76, -0.92, 8.44], [-3.18, -1.83, 10.0], [-4.76, -0.92, 13.05], [-3.17, -1.83, 14.6], [-4.76, -0.92, 16.16], [-3.17, -1.83, 19.25], [-4.76, -0.92, 20.8], [-3.17, -1.83, 22.36], [-4.76, -0.91, 25.38], [-3.18, -1.85, 26.92], [-4.75, -0.93, 28.49], [-3.18, -7.33, 6.89], [1.59, -6.42, 8.44], [-3.18, -7.33, 10.0], [1.59, -6.42, 13.05], [-3.17, -7.33, 14.6], [1.59, -6.42, 16.16], [-3.17, -7.33, 19.25], [1.59, -6.42, 20.8], [-3.17, -7.33, 22.36], [1.58, -6.43, 25.41], [-3.18, -7.34, 26.96], [1.59, -6.42, 28.52], [-4.76, -4.58, 6.89], [-0.0, -3.67, 8.44], [-4.76, -4.58, 10.0], [0.0, -3.67, 13.05], [-4.76, -4.58, 14.6], [0.0, -3.67, 16.16], [-4.76, -4.58, 19.25], [0.0, -3.67, 20.8], [-4.76, -4.58, 22.36], [0.0, -3.68, 25.39], [-4.76, -4.59, 26.95], [0.01, -3.65, 28.5], [-0.0, -1.83, 6.89], [-1.59, -0.92, 8.44], [-0.0, -1.83, 10.0], [-1.59, -0.92, 13.05], [0.0, -1.83, 14.6], [-1.59, -0.92, 16.16], [0.0, -1.83, 19.25], [-1.59, -0.92, 20.8], [0.0, -1.83, 22.36], [-1.59, -0.92, 25.38], [0.0, -1.84, 26.93], [-1.6, -0.94, 28.47], [1.59, -10.08, 6.89], [-0.0, -9.16, 8.44], [1.59, -10.08, 10.0], [0.0, -9.16, 13.05], [1.59, -10.08, 14.6], [0.0, -9.16, 16.16], [1.59, -10.08, 19.25], [0.0, -9.16, 20.8], [1.59, -10.08, 22.36], [-0.0, -9.16, 25.41], [1.59, -10.09, 26.95], [0.0, -9.18, 28.53], [-1.59, -10.08, 6.89], [-3.18, -9.16, 8.44], [-1.59, -10.08, 10.0], [-3.17, -9.16, 13.05], [-1.59, -10.08, 14.6], [-3.17, -9.16, 16.16], [-1.59, -10.08, 19.25], [-3.17, -9.16, 20.8], [-1.59, -10.08, 22.36], [-3.17, -9.17, 25.4], [-1.59, -10.09, 26.96], [-3.17, -9.17, 28.51], [-0.16, -3.21, 53.59], [-1.5, -1.71, 52.21], [2.62, -10.28, 52.35], [1.41, -8.5, 51.01], [-3.91, -6.2, 51.32], [0.37, -4.11, 51.32], [-3.58, -2.16, 50.73], [-5.23, -0.13, 50.43], [-0.76, -8.84, 49.73], [-2.17, -6.59, 49.46], [-0.59, -4.59, 48.97], [-2.16, -2.5, 48.59], [-0.52, -0.48, 48.26], [1.09, -9.36, 47.79], [-3.67, -7.27, 47.41], [1.1, -5.16, 47.03], [-3.73, -3.03, 46.61], [-5.29, -0.96, 46.23], [-0.61, -9.87, 45.8], [-2.12, -7.77, 45.39], [-0.56, -5.7, 45.01], [-2.09, -3.56, 44.58], [-0.5, -1.47, 44.2], [1.1, -10.36, 43.82], [-3.73, -8.23, 43.39], [1.06, -6.16, 43.01], [-3.79, -4.07, 42.59], [-5.29, -1.97, 42.17], [-0.56, -10.9, 41.79], [-2.09, -8.76, 41.36], [-0.5, -6.66, 40.98], [-2.08, -4.56, 40.6], [-0.56, -2.43, 40.18], [-2.12, -0.36, 39.8], [2.56, -9.27, 39.37], [1.06, -7.17, 38.96], [-3.73, -5.1, 38.58], [-5.26, -2.96, 38.15], [-3.67, -0.87, 37.77], [-2.08, -9.76, 37.39], [-0.56, -7.62, 36.96], [-2.12, -5.56, 36.58], [-0.57, -3.51, 36.13], [-2.16, -1.45, 35.74], [2.62, -10.4, 35.44], [1.21, -8.23, 34.95], [-3.68, -6.03, 34.51], [0.76, -4.03, 33.87], [-3.75, -1.98, 33.75], [-2.2, -10.91, 33.4], [-0.69, -8.72, 33.11], [-1.66, -6.33, 32.94], [-0.43, -4.64, 31.63], [-1.58, -2.38, 32.27], [-0.25, -0.38, 31.24], [1.1, -9.79, 31.73]], "relaxed_positions_A": [[-0.0, -7.33, 6.89], [-1.59, -6.42, 8.44], [-0.0, -7.33, 10.0], [-1.59, -6.42, 13.05], [0.0, -7.33, 14.6], [-1.59, -6.42, 16.16], [0.0, -7.33, 19.25], [-1.59, -6.42, 20.8], [0.0, -7.33, 22.36], [-1.58, -6.43, 25.43], [0.0, -7.34, 27.0], [-1.59, -6.42, 28.54], [-1.59, -4.58, 6.89], [-3.18, -3.67, 8.44], [-1.59, -4.58, 10.0], [-3.17, -3.67, 13.05], [-1.59, -4.58, 14.6], [-3.17, -3.67, 16.16], [-1.59, -4.58, 19.25], [-3.17, -3.67, 20.8], [-1.59, -4.58, 22.36], [-3.17, -3.69, 25.41], [-1.58, -4.59, 26.98], [-3.17, -3.66, 28.53], [-3.18, -1.83, 6.89], [-4.76, -0.92, 8.44], [-3.18, -1.83, 10.0], [-4.76, -0.92, 13.05], [-3.17, -1.83, 14.6], [-4.76, -0.92, 16.16], [-3.17, -1.83, 19.25], [-4.76, -0.92, 20.8], [-3.17, -1.83, 22.36], [-4.76, -0.91, 25.4], [-3.17, -1.85, 26.94], [-4.75, -0.94, 28.51], [-3.18, -7.33, 6.89], [1.59, -6.42, 8.44], [-3.18, -7.33, 10.0], [1.59, -6.42, 13.05], [-3.17, -7.33, 14.6], [1.59, -6.42, 16.16], [-3.17, -7.33, 19.25], [1.59, -6.42, 20.8], [-3.17, -7.33, 22.36], [1.59, -6.43, 25.43], [-3.17, -7.34, 26.98], [1.59, -6.42, 28.54], [-4.76, -4.58, 6.89], [-0.0, -3.67, 8.44], [-4.76, -4.58, 10.0], [0.0, -3.67, 13.05], [-4.76, -4.58, 14.6], [0.0, -3.67, 16.16], [-4.76, -4.58, 19.25], [0.0, -3.67, 20.8], [-4.76, -4.58, 22.36], [0.0, -3.68, 25.41], [-4.76, -4.59, 26.98], [0.01, -3.65, 28.51], [-0.0, -1.83, 6.89], [-1.59, -0.92, 8.44], [-0.0, -1.83, 10.0], [-1.59, -0.92, 13.05], [0.0, -1.83, 14.6], [-1.59, -0.92, 16.16], [0.0, -1.83, 19.25], [-1.59, -0.92, 20.8], [0.0, -1.83, 22.36], [-1.58, -0.91, 25.4], [0.0, -1.83, 26.95], [-1.6, -0.94, 28.49], [1.59, -10.08, 6.89], [-0.0, -9.16, 8.44], [1.59, -10.08, 10.0], [0.0, -9.16, 13.05], [1.59, -10.08, 14.6], [0.0, -9.16, 16.16], [1.59, -10.08, 19.25], [0.0, -9.16, 20.8], [1.59, -10.08, 22.36], [0.0, -9.16, 25.43], [1.59, -10.09, 26.98], [0.01, -9.18, 28.55], [-1.59, -10.08, 6.89], [-3.18, -9.16, 8.44], [-1.59, -10.08, 10.0], [-3.17, -9.16, 13.05], [-1.59, -10.08, 14.6], [-3.17, -9.16, 16.16], [-1.59, -10.08, 19.25], [-3.17, -9.16, 20.8], [-1.59, -10.08, 22.36], [-3.17, -9.17, 25.42], [-1.58, -10.09, 26.98], [-3.17, -9.17, 28.53], [-0.16, -3.21, 53.61], [-1.51, -1.71, 52.22], [2.61, -10.29, 52.36], [1.4, -8.5, 51.02], [-3.91, -6.21, 51.33], [0.37, -4.11, 51.33], [-3.59, -2.16, 50.75], [-5.24, -0.13, 50.44], [-0.76, -8.84, 49.74], [-2.17, -6.59, 49.47], [-0.59, -4.59, 48.99], [-2.16, -2.51, 48.61], [-0.53, -0.48, 48.28], [1.08, -9.37, 47.81], [-3.68, -7.27, 47.43], [1.09, -5.17, 47.04], [-3.74, -3.03, 46.62], [-5.3, -0.97, 46.24], [-0.62, -9.87, 45.82], [-2.12, -7.77, 45.4], [-0.56, -5.7, 45.02], [-2.09, -3.57, 44.59], [-0.5, -1.47, 44.21], [1.09, -10.36, 43.83], [-3.74, -8.23, 43.4], [1.05, -6.16, 43.03], [-3.79, -4.07, 42.6], [-5.29, -1.97, 42.18], [-0.56, -10.9, 41.81], [-2.09, -8.77, 41.38], [-0.5, -6.67, 41.0], [-2.08, -4.57, 40.61], [-0.56, -2.43, 40.19], [-2.12, -0.36, 39.81], [2.56, -9.27, 39.39], [1.06, -7.17, 38.97], [-3.74, -5.1, 38.59], [-5.27, -2.97, 38.16], [-3.68, -0.87, 37.78], [-2.08, -9.76, 37.4], [-0.56, -7.63, 36.97], [-2.12, -5.56, 36.6], [-0.58, -3.51, 36.15], [-2.16, -1.45, 35.74], [2.61, -10.4, 35.45], [1.19, -8.22, 34.95], [-3.7, -6.02, 34.53], [0.76, -3.97, 33.88], [-3.73, -1.97, 33.74], [-2.19, -10.91, 33.41], [-0.7, -8.73, 33.1], [-1.71, -6.35, 32.94], [-0.43, -4.67, 31.67], [-1.56, -2.4, 32.25], [-0.25, -0.37, 31.27], [1.08, -9.79, 31.72]], "largest_force_eV_per_A": 0.03}, "notes_on_the_results": {"warnings": ["Alone, the slab of AgInSe₂ has rearranged, moving an atom of Ag by 1.3 Å, much as in the joined cell. Its bare levels are that slab's, and the work is measured against it."]}, "run_times": ["structure search with the learned potential PET-MAD and D3 (152 atoms): 210 s on 16 vCPUs (AMD EPYC).", "r²SCAN+rVV10 potentials and edges of a bulk crystal in our DFT code, 2 runs (6 to 8 atoms): 5 to 7 s each on 16 vCPUs (AMD EPYC, Intel Xeon).", "HSE06 band edges of a bulk crystal in our DFT code, 2 runs (6 to 8 atoms): 6 to 14 s each on 16 vCPUs (AMD EPYC).", "r²SCAN+rVV10 relaxation of a slab in our DFT code, 5 runs (56 to 152 atoms): 61 to 386 s each on 16 vCPUs (AMD EPYC, Intel Xeon).", "r²SCAN+rVV10 single point of a slab in our DFT code, 5 runs (56 to 152 atoms): 69 to 209 s each on 16 vCPUs (AMD EPYC, Intel Xeon)."]}